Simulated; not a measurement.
{"material": "Pm-3m LaAlO₃(110) on Pmc2₁ InGaN₂(100) [wurtzite (11-20)]", "family": "junctions of semiconductors and insulators", "design": {"substrate": "InGaN2", "film": "LaAlO3 Pm-3m", "fit": 1}, "method": "One abrupt interface between two stoichiometric slabs in vacuum, at 0 K, with the film strained to the substrate. Indices are on the axes of each space group's standard setting. Each crystal was relaxed beforehand in r²SCAN+rVV10 in VASP. The learned potential PET-MAD ranked its faces and endings, and with D3 chose the arrangement, and but for magnetic metals and some other magnets set the film's thinning and inner displacements and each slab's far face, which DFT holds as they are. r²SCAN+rVV10 in our DFT code (PAW, 480 eV, dipole correction) relaxed up to 6 Å on each side of the interface, and the same atoms of each slab alone, for up to three pairs of endings. The values are those of the pair with the highest work of separation less the cost of its two cuts, which is the potential's less what the bare slabs gain in DFT. Band edges are those of the unstrained bulk crystals in HSE06, plus any spin–orbit shift from r²SCAN in VASP, lined up by the atoms' potentials in each slab's middle, and followed to the interface along any field there.", "check_against_measurements": {"summary": "The valence offsets were compared with published measurements on 103 pairs, whatever face was measured, and the conduction offsets on 40, many of them derived from measured gaps. They were 0.91 and 0.93 eV off (root mean square). Half of the valence offsets were within 0.38 eV, but 19 missed by over 1 eV, and the worst by 3.9 eV. Sorted afterwards, those with a face that is said to be made neutral by a partly filled plane, or with a warning of a field, did no better than predicting no change, and those with a gap of over 6 eV were about 1.2 eV off. The work and the dipole are unchecked. About a fifth of the library was added after this comparison: most of its magnets, ordered alloys and semimetals, every crystal of over 24 atoms, and those with Pr, Nd or a noble gas.", "properties": {"valence offset": {"bar": "missed, with a mean error in a change of 0.92 eV, against a bar of 0.35 and 1.76 for predicting no change", "least_change_taken_as_resolved": "0.95 eV"}, "conduction offset": {"bar": "missed, with a mean error in a change of 0.70 eV, against a bar of 0.35 and 1.42 for predicting no change", "least_change_taken_as_resolved": "0.95 eV"}}}, "warnings": ["Under this face, InGaN₂'s ordered cell has planes with unlike shares of In and Ga, where a random alloy's are alike. So its bare levels and the values belong to this ordering and ending, and needn't be the alloy's.", "InGaN₂ is a small ordered cell, which stands for a crystal whose mixed atoms are usually disordered. Its gap and band edges may differ from a random one's by a few tenths of an eV.", "Nothing tests how far the two crystals would react in time, or whether this interface could be grown. Other faces, endings or oxygen contents can give very different values."], "caution": "Some of these results are doubtful; see the notes after them.", "substrate": {"formula": "InGaN2", "space_group": "Pmc2_1", "lattice_lengths_A": [3.341, 5.848, 5.45], "face": "(100)", "cells_in_the_ending": 1, "outer_planes_before_relaxing": "Ga₂N₂, In₂N₂ at 1.7 Å", "on_the_relaxed_bare_face": "each element's outermost atom lies at a depth of 0.0 Å for N, 0.3 Å for Ga and 1.6 Å for In", "hse06_gap_eV": 1.59, "r2scan_rvv10_gap_without_spin_orbit_coupling_eV": 0.82, "spin_orbit_coupling_included": true, "bare_ionisation_energy_eV": 6.71, "bare_electron_affinity_eV": 5.12}, "film": {"formula": "LaAlO3", "space_group": "Pm-3m", "lattice_lengths_A": [3.775, 3.775, 3.775], "face": "(110)", "cells_in_the_ending": 1, "outer_planes_before_relaxing": "O, LaAlO at 1.3 Å, O₂ at 2.7 Å (the cut goes through a plane of O₂, and leaves it partly filled, with O)", "on_the_relaxed_bare_face": "each element's outermost atom lies at a depth of 0.0 Å for O, 0.9 Å for La and 1.1 Å for Al", "note": "The lattice lengths are the unstrained crystal's, and the bare levels the strained film's.", "hse06_gap_eV": 4.87, "r2scan_rvv10_gap_without_spin_orbit_coupling_eV": 4.0, "spin_orbit_coupling_included": true, "bare_ionisation_energy_eV": 7.35, "bare_electron_affinity_eV": 2.48}, "fit": "3 cells of LaAlO₃(110) on 2 of InGaN₂(100), with [1-10] along [001], in 63.7 Å² and 217 atoms; the film is strained by +3.3% and +2.1% in the plane and −1.2% along its normal", "values": {"valence_offset_eV": -1.53, "conduction_offset_eV": 1.74, "work_of_separation_J_per_m2": 1.75, "shortest_distance_across_A": 1.86, "interface_dipole_eV": -0.89, "alignment": "straddling (type I), with the lower conduction edge in InGaN₂ and the higher valence edge in InGaN₂"}, "standard_errors": {}, "definitions": {"valence_offset_eV": "The film's valence edge less the substrate's.", "conduction_offset_eV": "The film's conduction edge less the substrate's.", "work_of_separation_J_per_m2": "The energy to part the interface into two relaxed slabs, with the film still strained.", "shortest_distance_across_A": "The shortest distance between an atom of the substrate and one of the film.", "interface_dipole_eV": "How far joining raises the film's levels against the substrate's, from where a common vacuum level puts them."}, "search": ["the learned potential PET-MAD, with D3's dispersion, relaxed 32 placings of 2 pairs of endings, and has a work of separation of 1.80 J/m² for this one", "InGaN₂ ends, before relaxing and in one cell of its face, in Ga₂N₂, In₂N₂ at 1.7 Å", "LaAlO₃ ends, before relaxing and in one cell of its face, in O, LaAlO at 1.3 Å, O₂ at 2.7 Å (the cut goes through a plane of O₂, and leaves it partly filled, with O)", "InGaN₂'s indices are on its ordered cell's axes, and its (100) is the (11-20) face of its parent wurtzite"], "other_endings": ["in the same DFT with InGaN₂ ending in In₂N₂, Ga₂N₂ at 1.7 Å, which ranks 0.77 J/m² behind: valence offset −2.11 eV, conduction offset +1.16 eV, dipole −0.29 eV and work of separation 0.98 J/m², with a bare ionisation energy of 5.53 eV for InGaN₂ and Al–N nearest across (its joined cell's furthest atom, of O, moved 0.67 Å; less sure, for a rearranged bare slab)"], "bonding": "shortest distance across 1.86 Å (O–Ga, the film's atom first); contacts within 1.17 times their covalent radii and 0.7 Å of both atoms' shortest: O–Ga 4.7 per nm² at 1.86–1.93 Å, La–N 4.7 per nm² at 2.57–2.87 Å, La–Ga 1.6 per nm² at 3.23 Å", "structure": {"cell_A": [[5.45, 0.0, 0.0], [0.0, 11.697, 0.0], [0.0, 0.0, 56.0]], "symbols": "In In N N Ga Ga N N In In N N Ga Ga N N In In N N Ga Ga N N In In N N Ga Ga N N In In N N Ga Ga N N In In N N Ga Ga N N In In N N Ga Ga N N In In N N Ga Ga N N In In N N Ga Ga N N In In N N Ga Ga N N In In N N Ga Ga N N In In N N Ga Ga N N In In N N Ga Ga N N In In N N Ga Ga N N O La Al O O O La Al O O O La Al O O O La Al O O O La Al O O O La Al O O O La Al O O O La Al O O O La Al O O O La Al O O O La Al O O O La Al O O O La Al O O O La Al O O O La Al O O O La Al O O O La Al O O O La Al O O O La Al O O O La Al O O O La Al O O", "substrate_atoms": 112, "positions_from_the_learned_potential_A": [[0.11, 4.96, 7.63], [2.84, 0.89, 7.63], [2.16, 4.76, 7.52], [4.89, 1.09, 7.52], [2.73, 3.87, 9.14], [0.0, 1.98, 9.14], [4.67, 3.75, 9.13], [1.95, 2.1, 9.13], [0.0, 4.83, 10.84], [2.73, 1.01, 10.84], [2.18, 4.77, 10.84], [4.9, 1.08, 10.84], [2.73, 3.86, 12.5], [0.01, 1.99, 12.5], [4.68, 3.76, 12.5], [1.95, 2.09, 12.5], [0.0, 4.84, 14.17], [2.73, 1.01, 14.17], [2.17, 4.77, 14.17], [4.9, 1.08, 14.17], [2.73, 3.86, 15.84], [0.01, 1.99, 15.84], [4.68, 3.76, 15.84], [1.95, 2.09, 15.84], [0.0, 4.84, 17.51], [2.73, 1.01, 17.51], [2.17, 4.77, 17.51], [4.9, 1.08, 17.51], [2.73, 3.86, 19.18], [0.01, 1.99, 19.18], [4.68, 3.76, 19.18], [1.95, 2.09, 19.18], [0.0, 4.84, 20.85], [2.73, 1.01, 20.85], [2.17, 4.77, 20.85], [4.9, 1.08, 20.85], [2.73, 3.86, 22.52], [0.01, 1.99, 22.52], [4.68, 3.76, 22.52], [1.95, 2.09, 22.52], [0.0, 4.84, 24.19], [2.73, 1.01, 24.19], [2.17, 4.77, 24.19], [4.9, 1.08, 24.19], [2.71, 3.9, 25.87], [5.44, 2.04, 25.77], [4.67, 3.82, 25.94], [1.93, 2.12, 25.84], [5.39, 4.9, 27.69], [2.66, 0.91, 27.47], [2.14, 4.8, 27.57], [4.79, 1.04, 27.33], [2.67, 3.6, 29.0], [5.4, 2.17, 28.69], [4.57, 3.68, 29.41], [1.74, 1.9, 29.06], [0.11, 10.81, 7.63], [2.84, 6.74, 7.63], [2.16, 10.61, 7.52], [4.89, 6.93, 7.52], [2.73, 9.72, 9.14], [0.0, 7.83, 9.14], [4.67, 9.6, 9.13], [1.95, 7.94, 9.13], [0.0, 10.68, 10.84], [2.73, 6.86, 10.84], [2.18, 10.62, 10.84], [4.9, 6.93, 10.84], [2.73, 9.71, 12.5], [0.01, 7.84, 12.5], [4.68, 9.61, 12.5], [1.95, 7.93, 12.5], [0.0, 10.69, 14.17], [2.73, 6.86, 14.17], [2.17, 10.62, 14.17], [4.9, 6.93, 14.17], [2.73, 9.71, 15.84], [0.01, 7.84, 15.84], [4.68, 9.61, 15.84], [1.95, 7.93, 15.84], [0.0, 10.69, 17.51], [2.73, 6.86, 17.51], [2.17, 10.62, 17.51], [4.9, 6.93, 17.51], [2.73, 9.71, 19.18], [0.01, 7.84, 19.18], [4.68, 9.61, 19.18], [1.95, 7.93, 19.18], [0.0, 10.69, 20.85], [2.73, 6.86, 20.85], [2.17, 10.62, 20.85], [4.9, 6.93, 20.85], [2.73, 9.71, 22.52], [0.01, 7.84, 22.52], [4.68, 9.61, 22.52], [1.95, 7.93, 22.52], [0.0, 10.69, 24.19], [2.73, 6.86, 24.19], [2.17, 10.62, 24.19], [4.9, 6.93, 24.19], [2.76, 9.66, 25.82], [0.03, 7.83, 25.84], [4.7, 9.6, 25.86], [1.98, 7.88, 25.92], [0.05, 10.71, 27.55], [2.72, 6.92, 27.73], [2.2, 10.55, 27.45], [4.89, 6.97, 27.53], [2.91, 9.78, 29.11], [0.09, 8.04, 29.0], [4.82, 9.8, 29.31], [2.01, 8.07, 29.43], [2.17, 3.46, 48.48], [1.21, 1.52, 47.55], [3.65, 3.46, 47.39], [3.85, 1.51, 47.47], [5.27, 3.46, 46.4], [2.57, 3.46, 45.94], [3.83, 1.52, 44.84], [1.06, 3.46, 44.86], [1.03, 1.51, 44.87], [2.31, 3.46, 43.43], [5.06, 3.46, 43.63], [1.06, 1.51, 42.22], [3.78, 3.46, 42.22], [3.78, 1.51, 42.22], [5.14, 3.46, 40.9], [2.42, 3.46, 40.9], [3.78, 1.51, 39.58], [1.06, 3.46, 39.58], [1.06, 1.51, 39.58], [2.42, 3.46, 38.26], [5.14, 3.46, 38.26], [1.06, 1.51, 36.94], [3.78, 3.46, 36.94], [3.78, 1.51, 36.94], [5.05, 3.5, 35.52], [2.31, 3.46, 35.72], [3.85, 1.52, 34.28], [1.08, 3.43, 34.28], [0.97, 1.51, 34.36], [2.62, 3.31, 33.19], [5.33, 3.42, 32.73], [1.31, 1.54, 31.55], [3.74, 3.54, 31.71], [3.79, 1.5, 31.57], [2.15, 3.79, 30.78], [2.17, 7.36, 48.48], [1.21, 5.42, 47.55], [3.65, 7.36, 47.39], [3.85, 5.41, 47.47], [5.27, 7.36, 46.4], [2.57, 7.36, 45.94], [3.83, 5.41, 44.84], [1.06, 7.36, 44.86], [1.03, 5.41, 44.87], [2.31, 7.36, 43.43], [5.06, 7.36, 43.63], [1.06, 5.41, 42.22], [3.78, 7.36, 42.22], [3.78, 5.41, 42.22], [5.14, 7.36, 40.9], [2.42, 7.36, 40.9], [3.78, 5.41, 39.58], [1.06, 7.36, 39.58], [1.06, 5.41, 39.58], [2.42, 7.36, 38.26], [5.14, 7.36, 38.26], [1.06, 5.41, 36.94], [3.78, 7.36, 36.94], [3.78, 5.41, 36.94], [5.28, 7.36, 35.75], [2.52, 7.36, 35.51], [3.76, 5.37, 34.35], [1.03, 7.38, 34.31], [1.08, 5.39, 34.27], [2.17, 7.36, 32.74], [4.96, 7.36, 33.25], [0.91, 5.49, 31.69], [3.8, 7.37, 31.85], [3.8, 5.43, 31.93], [5.1, 7.24, 30.63], [2.17, 11.26, 48.48], [1.21, 9.31, 47.55], [3.65, 11.26, 47.39], [3.85, 9.31, 47.47], [5.27, 11.26, 46.4], [2.57, 11.26, 45.94], [3.83, 9.31, 44.84], [1.06, 11.26, 44.86], [1.03, 9.31, 44.87], [2.31, 11.26, 43.43], [5.06, 11.26, 43.63], [1.06, 9.31, 42.22], [3.78, 11.26, 42.22], [3.78, 9.31, 42.22], [5.14, 11.26, 40.9], [2.42, 11.26, 40.9], [3.78, 9.31, 39.58], [1.06, 11.26, 39.58], [1.06, 9.31, 39.58], [2.42, 11.26, 38.26], [5.14, 11.26, 38.26], [1.06, 9.31, 36.94], [3.78, 11.26, 36.94], [3.78, 9.31, 36.94], [5.06, 11.21, 35.52], [2.34, 11.26, 35.7], [3.76, 9.33, 34.36], [1.07, 11.28, 34.29], [1.08, 9.33, 34.28], [2.53, 11.39, 33.13], [5.3, 11.3, 32.69], [0.97, 9.3, 31.61], [3.69, 11.2, 31.74], [3.76, 9.28, 31.94], [2.35, 11.0, 30.51]], "relaxed_positions_A": [[0.11, 4.96, 7.63], [2.84, 0.89, 7.63], [2.16, 4.76, 7.52], [4.89, 1.09, 7.52], [2.73, 3.87, 9.14], [0.0, 1.98, 9.14], [4.67, 3.75, 9.13], [1.95, 2.1, 9.13], [0.0, 4.83, 10.84], [2.73, 1.01, 10.84], [2.18, 4.77, 10.84], [4.9, 1.08, 10.84], [2.73, 3.86, 12.5], [0.01, 1.99, 12.5], [4.68, 3.76, 12.5], [1.95, 2.09, 12.5], [0.0, 4.84, 14.17], [2.73, 1.01, 14.17], [2.17, 4.77, 14.17], [4.9, 1.08, 14.17], [2.73, 3.86, 15.84], [0.01, 1.99, 15.84], [4.68, 3.76, 15.84], [1.95, 2.09, 15.84], [0.0, 4.84, 17.51], [2.73, 1.01, 17.51], [2.17, 4.77, 17.51], [4.9, 1.08, 17.51], [2.73, 3.86, 19.18], [0.01, 1.99, 19.18], [4.68, 3.76, 19.18], [1.95, 2.09, 19.18], [0.0, 4.84, 20.85], [2.73, 1.01, 20.85], [2.17, 4.77, 20.85], [4.9, 1.08, 20.85], [2.73, 3.86, 22.52], [0.01, 1.99, 22.52], [4.68, 3.76, 22.52], [1.95, 2.09, 22.52], [0.0, 4.84, 24.19], [2.73, 1.01, 24.19], [2.17, 4.77, 24.19], [4.9, 1.08, 24.19], [2.71, 3.9, 25.87], [5.44, 2.04, 25.77], [4.67, 3.83, 25.94], [1.93, 2.12, 25.84], [5.39, 4.9, 27.69], [2.66, 0.91, 27.47], [2.13, 4.8, 27.57], [4.79, 1.04, 27.33], [2.67, 3.6, 29.0], [5.4, 2.16, 28.69], [4.57, 3.68, 29.4], [1.74, 1.9, 29.06], [0.11, 10.81, 7.63], [2.84, 6.74, 7.63], [2.16, 10.61, 7.52], [4.89, 6.93, 7.52], [2.73, 9.72, 9.14], [0.0, 7.83, 9.14], [4.67, 9.6, 9.13], [1.95, 7.94, 9.13], [0.0, 10.68, 10.84], [2.73, 6.86, 10.84], [2.18, 10.62, 10.84], [4.9, 6.93, 10.84], [2.73, 9.71, 12.5], [0.01, 7.84, 12.5], [4.68, 9.61, 12.5], [1.95, 7.93, 12.5], [0.0, 10.69, 14.17], [2.73, 6.86, 14.17], [2.17, 10.62, 14.17], [4.9, 6.93, 14.17], [2.73, 9.71, 15.84], [0.01, 7.84, 15.84], [4.68, 9.61, 15.84], [1.95, 7.93, 15.84], [0.0, 10.69, 17.51], [2.73, 6.86, 17.51], [2.17, 10.62, 17.51], [4.9, 6.93, 17.51], [2.73, 9.71, 19.18], [0.01, 7.84, 19.18], [4.68, 9.61, 19.18], [1.95, 7.93, 19.18], [0.0, 10.69, 20.85], [2.73, 6.86, 20.85], [2.17, 10.62, 20.85], [4.9, 6.93, 20.85], [2.73, 9.71, 22.52], [0.01, 7.84, 22.52], [4.68, 9.61, 22.52], [1.95, 7.93, 22.52], [0.0, 10.69, 24.19], [2.73, 6.86, 24.19], [2.17, 10.62, 24.19], [4.9, 6.93, 24.19], [2.76, 9.66, 25.82], [0.03, 7.83, 25.84], [4.71, 9.6, 25.86], [1.98, 7.88, 25.91], [0.05, 10.71, 27.55], [2.72, 6.92, 27.73], [2.2, 10.55, 27.44], [4.89, 6.98, 27.52], [2.91, 9.79, 29.11], [0.09, 8.04, 29.01], [4.82, 9.81, 29.31], [2.02, 8.08, 29.41], [2.18, 3.46, 48.5], [1.22, 1.52, 47.57], [3.65, 3.46, 47.41], [3.85, 1.51, 47.49], [5.28, 3.46, 46.42], [2.58, 3.46, 45.96], [3.83, 1.52, 44.86], [1.07, 3.46, 44.88], [1.03, 1.51, 44.89], [2.31, 3.46, 43.45], [5.06, 3.46, 43.65], [1.06, 1.51, 42.24], [3.79, 3.46, 42.24], [3.79, 1.51, 42.24], [5.15, 3.46, 40.92], [2.43, 3.46, 40.92], [3.79, 1.51, 39.6], [1.06, 3.46, 39.6], [1.06, 1.51, 39.6], [2.43, 3.46, 38.28], [5.15, 3.46, 38.28], [1.06, 1.51, 36.96], [3.79, 3.46, 36.96], [3.79, 1.51, 36.96], [5.06, 3.5, 35.53], [2.32, 3.46, 35.73], [3.85, 1.52, 34.3], [1.09, 3.43, 34.3], [0.97, 1.51, 34.37], [2.62, 3.31, 33.19], [5.34, 3.43, 32.73], [1.31, 1.53, 31.56], [3.74, 3.54, 31.71], [3.82, 1.51, 31.56], [2.16, 3.79, 30.77], [2.18, 7.36, 48.5], [1.22, 5.42, 47.57], [3.65, 7.36, 47.41], [3.85, 5.41, 47.49], [5.28, 7.36, 46.42], [2.58, 7.36, 45.96], [3.83, 5.41, 44.86], [1.07, 7.36, 44.88], [1.03, 5.41, 44.89], [2.31, 7.36, 43.45], [5.06, 7.36, 43.65], [1.06, 5.41, 42.24], [3.79, 7.36, 42.24], [3.79, 5.41, 42.24], [5.15, 7.36, 40.92], [2.43, 7.36, 40.92], [3.79, 5.41, 39.6], [1.06, 7.36, 39.6], [1.06, 5.41, 39.6], [2.43, 7.36, 38.28], [5.15, 7.36, 38.28], [1.06, 5.41, 36.96], [3.79, 7.36, 36.96], [3.79, 5.41, 36.96], [5.28, 7.37, 35.76], [2.53, 7.36, 35.52], [3.76, 5.38, 34.37], [1.04, 7.37, 34.32], [1.09, 5.39, 34.28], [2.18, 7.36, 32.76], [4.97, 7.37, 33.25], [0.93, 5.49, 31.7], [3.8, 7.37, 31.85], [3.79, 5.43, 31.93], [5.1, 7.24, 30.63], [2.18, 11.26, 48.5], [1.22, 9.31, 47.57], [3.65, 11.26, 47.41], [3.85, 9.31, 47.49], [5.28, 11.26, 46.42], [2.58, 11.26, 45.96], [3.83, 9.31, 44.86], [1.07, 11.26, 44.88], [1.03, 9.31, 44.89], [2.31, 11.26, 43.45], [5.06, 11.26, 43.65], [1.06, 9.31, 42.24], [3.79, 11.26, 42.24], [3.79, 9.31, 42.24], [5.15, 11.26, 40.92], [2.43, 11.26, 40.92], [3.79, 9.31, 39.6], [1.06, 11.26, 39.6], [1.06, 9.31, 39.6], [2.43, 11.26, 38.28], [5.15, 11.26, 38.28], [1.06, 9.31, 36.96], [3.79, 11.26, 36.96], [3.79, 9.31, 36.96], [5.07, 11.21, 35.54], [2.34, 11.27, 35.71], [3.77, 9.33, 34.37], [1.08, 11.28, 34.3], [1.09, 9.34, 34.29], [2.53, 11.4, 33.13], [5.3, 11.29, 32.7], [0.98, 9.3, 31.63], [3.69, 11.2, 31.74], [3.76, 9.28, 31.94], [2.35, 11.0, 30.51]], "largest_force_eV_per_A": 0.014}, "notes_on_the_results": {"warnings": ["LaAlO₃'s bare levels, and so the dipole, are those of its partly filled plane, and may be far from a real surface's. So may the line-up, where the crystals hardly bond.", "The joined cell has rearranged, moving an atom of O in LaAlO₃ by 2.7 Å, and another search could end elsewhere.", "Alone, the slab of LaAlO₃ has rearranged, moving an atom of O by 2.4 Å, much as in the joined cell. Its bare levels are that slab's, and the work is measured against it."]}, "run_times": ["structure search with the learned potential PET-MAD and D3 (217 atoms): 607 s on 16 vCPUs (AMD EPYC).", "r²SCAN+rVV10 potentials and edges of a bulk crystal in our DFT code, 2 runs (5 to 8 atoms): 4 s each on 16 vCPUs (AMD EPYC).", "HSE06 band edges of a bulk crystal in our DFT code, 2 runs (5 to 8 atoms): 5 to 22 s each on 16 vCPUs (AMD EPYC).", "r²SCAN+rVV10 relaxation of a slab in our DFT code, 5 runs (105 to 217 atoms): 77 to 1,306 s each on 16 vCPUs (AMD EPYC, Intel Xeon).", "r²SCAN+rVV10 single point of a slab in our DFT code, 5 runs (105 to 217 atoms): 44 to 354 s each on 16 vCPUs (AMD EPYC, Intel Xeon)."]}